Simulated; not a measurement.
{"material": "P-3m1 TiS₂(0001) on P-6c2 BaTiSi₃O₉(0001)", "family": "junctions of semiconductors and insulators", "design": {"substrate": "BaTiSi3O9", "film": "TiS2", "fit": 1}, "method": "One abrupt interface between two stoichiometric slabs in vacuum, at 0 K, with the film strained to the substrate. Indices are on the axes of each space group's standard setting. Each crystal was relaxed beforehand in r²SCAN+rVV10 in VASP. The learned potential PET-MAD ranked its faces and endings, and with D3 chose the arrangement, and but for magnetic metals and some other magnets set the film's thinning and inner displacements and each slab's far face, which DFT holds as they are. r²SCAN+rVV10 in our DFT code (PAW, 480 eV, dipole correction) relaxed up to 6 Å on each side of the interface, and the same atoms of each slab alone, for up to three pairs of endings. The values are those of the pair with the highest work of separation less the cost of its two cuts, which is the potential's less what the bare slabs gain in DFT. Band edges are those of the unstrained bulk crystals in HSE06, plus any spin–orbit shift from r²SCAN in VASP, lined up by the atoms' potentials in each slab's middle, and followed to the interface along any field there.", "check_against_measurements": {"summary": "The valence offsets were compared with published measurements on 103 pairs, whatever face was measured, and the conduction offsets on 40, many of them derived from measured gaps. They were 0.91 and 0.93 eV off (root mean square). Half of the valence offsets were within 0.38 eV, but 19 missed by over 1 eV, and the worst by 3.9 eV. Sorted afterwards, those with a face that is said to be made neutral by a partly filled plane, or with a warning of a field, did no better than predicting no change, and those with a gap of over 6 eV were about 1.2 eV off. The work and the dipole are unchecked. About a fifth of the library was added after this comparison: most of its magnets, ordered alloys and semimetals, every crystal of over 24 atoms, and those with Pr, Nd or a noble gas.", "properties": {"valence offset": {"bar": "missed, with a mean error in a change of 0.92 eV, against a bar of 0.35 and 1.76 for predicting no change", "least_change_taken_as_resolved": "0.95 eV"}, "conduction offset": {"bar": "missed, with a mean error in a change of 0.70 eV, against a bar of 0.35 and 1.42 for predicting no change", "least_change_taken_as_resolved": "0.95 eV"}}}, "warnings": ["Only those faces of BaTiSi₃O₉ that have small cells were tried, so it may have one of lower energy.", "Nothing tests how far the two crystals would react in time, or whether this interface could be grown. Other faces, endings or oxygen contents can give very different values."], "caution": "Some of these results are doubtful; see the notes after them.", "substrate": {"formula": "BaTiSi3O9", "space_group": "P-6c2", "lattice_lengths_A": [6.63, 6.63, 9.784], "face": "(0001)", "cells_in_the_ending": 2, "outer_planes_before_relaxing": "O₃, Ba₂Ti₂ at 1.1 Å, O₆ at 2.2 Å", "on_the_relaxed_bare_face": "each element's outermost atom lies at a depth of 0.0 Å for O, 0.9 Å for Ba, 1.2 Å for Ti and 3.7 Å for Si", "hse06_gap_eV": 5.07, "r2scan_rvv10_gap_without_spin_orbit_coupling_eV": 3.72, "spin_orbit_coupling_included": true, "bare_ionisation_energy_eV": 8.03, "bare_electron_affinity_eV": 2.96}, "film": {"formula": "TiS2", "space_group": "P-3m1", "lattice_lengths_A": [3.412, 3.412, 5.724], "face": "(0001)", "cells_in_the_ending": 1, "outer_planes_before_relaxing": "S, Ti at 1.4 Å, S at 2.8 Å", "on_the_relaxed_bare_face": "each element's outermost atom lies at a depth of 0.0 Å for S and 1.5 Å for Ti", "note": "The lattice lengths are the unstrained crystal's, and the bare levels the strained film's.", "hse06_gap_eV": 0.61, "r2scan_rvv10_gap_without_spin_orbit_coupling_eV": 0.12, "spin_orbit_coupling_included": false, "bare_ionisation_energy_eV": 6.14, "bare_electron_affinity_eV": 5.52}, "fit": "8 cells of TiS₂(0001) on 2 of BaTiSi₃O₉(0001), with [11-20] along [11-20], in 76.1 Å² and 208 atoms; the film is strained by −2.8% and −2.8% in the plane and +2.6% along its normal", "values": {"valence_offset_eV": 3.54, "conduction_offset_eV": -0.91, "work_of_separation_J_per_m2": 0.28, "shortest_distance_across_A": 1.64, "interface_dipole_eV": 1.65, "alignment": "straddling (type I), with the lower conduction edge in TiS₂ and the higher valence edge in TiS₂"}, "standard_errors": {}, "definitions": {"valence_offset_eV": "The film's valence edge less the substrate's.", "conduction_offset_eV": "The film's conduction edge less the substrate's.", "work_of_separation_J_per_m2": "The energy to part the interface into two relaxed slabs, with the film still strained.", "shortest_distance_across_A": "The shortest distance between an atom of the substrate and one of the film.", "interface_dipole_eV": "How far joining raises the film's levels against the substrate's, from where a common vacuum level puts them."}, "search": ["the learned potential PET-MAD, with D3's dispersion, relaxed 32 placings of 2 pairs of endings, and has a work of separation of 0.43 J/m² for this one", "BaTiSi₃O₉(0001) is made neutral by a partly filled outer plane, and ends, before relaxing and in 2 cells of its face, in O₃, Ba₂Ti₂ at 1.1 Å, O₆ at 2.2 Å", "TiS₂ ends, before relaxing and in one cell of its face, in S, Ti at 1.4 Å, S at 2.8 Å"], "other_endings": ["in the same DFT with BaTiSi₃O₉ ending in O₃, Si₆O₆ at 1.3 Å, O₆ at 2.7 Å, which ranks 0.04 J/m² behind: valence offset +2.59 eV, conduction offset −1.87 eV, dipole +0.46 eV and work of separation 0.24 J/m², with a bare ionisation energy of 8.27 eV for BaTiSi₃O₉ and S–O nearest across (its joined cell's furthest atom, of O, moved 1.13 Å; less sure, for next to no gap in the joined cell and a rearranged bare slab)"], "bonding": "shortest distance across 1.64 Å (S–O, the film's atom first); contacts within 1.17 times their covalent radii and 0.7 Å of both atoms' shortest: S–O 1.3 per nm² at 1.64 Å, S–Ba 6.6 per nm² at 3.11–3.54 Å", "structure": {"cell_A": [[6.63, 0.0, 0.0], [0.0, 11.484, 0.0], [0.0, 0.0, 56.0]], "symbols": "O O O Si Si Si O O O Si Si Si O O O O O O O O O Ba Ti Ba Ti O O O O O O Si Si Si O O O Si Si Si O O O O O O O O O Ba Ti Ba Ti O O O O O O Si Si Si O O O Si Si Si O O O O O O O O O Ba Ti Ba Ti O O O O O O Si Si Si O O O Si Si Si O O O O O O O O O Ba Ti Ba Ti O O O S Ti S S Ti S S Ti S S Ti S S Ti S S Ti S S Ti S S Ti S S Ti S S Ti S S Ti S S Ti S S Ti S S Ti S S Ti S S Ti S S Ti S S Ti S S Ti S S Ti S S Ti S S Ti S S Ti S S Ti S S Ti S S Ti S S Ti S S Ti S S Ti S S Ti S S Ti S S Ti S", "substrate_atoms": 112, "positions_from_the_learned_potential_A": [[3.55, 8.34, 7.22], [2.04, 10.37, 7.25], [0.81, 4.38, 7.29], [4.44, 2.27, 8.21], [2.49, 0.22, 8.02], [1.74, 3.24, 8.03], [4.03, 0.84, 7.64], [1.56, 1.62, 7.71], [3.43, 3.44, 7.76], [1.84, 8.67, 7.75], [0.22, 5.85, 8.0], [5.13, 8.36, 7.81], [1.5, 6.85, 7.87], [5.47, 6.7, 7.63], [0.05, 8.93, 7.47], [2.11, 8.74, 9.37], [4.83, 9.12, 9.28], [2.57, 11.39, 9.59], [5.65, 2.46, 9.15], [1.71, 3.6, 9.58], [6.26, 5.26, 9.41], [0.01, 11.22, 10.41], [3.32, 9.61, 10.47], [3.45, 5.97, 10.02], [0.07, 3.87, 10.62], [4.02, 8.14, 11.59], [1.76, 9.71, 11.67], [4.24, 10.91, 11.6], [0.67, 2.36, 11.63], [5.02, 3.9, 11.56], [0.94, 5.13, 11.65], [1.63, 2.31, 12.93], [3.81, 0.25, 12.93], [4.51, 3.18, 12.93], [2.27, 0.8, 12.93], [4.81, 1.57, 12.93], [2.87, 3.38, 12.93], [4.94, 8.06, 12.93], [0.5, 5.99, 12.93], [1.19, 8.92, 12.93], [5.58, 6.54, 12.93], [1.49, 7.31, 12.93], [6.19, 9.12, 12.93], [1.71, 9.63, 14.27], [4.17, 10.93, 14.27], [4.06, 8.15, 14.27], [5.03, 3.89, 14.27], [0.86, 5.18, 14.27], [0.75, 2.41, 14.27], [0.0, 0.0, 15.38], [3.32, 9.57, 15.38], [3.32, 5.74, 15.38], [6.63, 3.83, 15.38], [4.92, 9.63, 16.48], [2.46, 10.93, 16.48], [2.57, 8.15, 16.48], [1.6, 3.89, 16.48], [5.77, 5.18, 16.48], [5.88, 2.41, 16.48], [5.0, 2.31, 17.82], [2.82, 0.25, 17.82], [2.12, 3.18, 17.82], [4.36, 0.8, 17.82], [1.82, 1.57, 17.82], [3.76, 3.38, 17.82], [1.69, 8.06, 17.82], [6.13, 5.99, 17.82], [5.44, 8.92, 17.82], [1.05, 6.54, 17.82], [5.14, 7.31, 17.82], [0.44, 9.12, 17.82], [2.57, 8.15, 19.17], [4.92, 9.63, 19.17], [2.46, 10.93, 19.17], [5.88, 2.41, 19.17], [1.6, 3.89, 19.17], [5.77, 5.18, 19.17], [0.0, 0.0, 20.27], [3.32, 9.57, 20.27], [3.32, 5.74, 20.27], [6.63, 3.83, 20.27], [3.99, 8.09, 21.31], [1.69, 9.65, 21.34], [4.18, 10.88, 21.54], [0.72, 2.34, 21.42], [5.07, 3.87, 21.41], [0.94, 5.08, 21.43], [1.65, 2.3, 22.71], [3.86, 0.28, 22.84], [4.48, 3.24, 22.77], [2.31, 0.79, 22.81], [4.81, 1.62, 22.9], [2.86, 3.38, 22.66], [4.96, 7.92, 22.56], [0.54, 5.94, 22.72], [1.09, 8.9, 22.61], [5.63, 6.46, 22.5], [1.47, 7.32, 22.67], [6.1, 9.06, 22.56], [1.52, 9.64, 23.99], [4.16, 10.97, 24.27], [4.12, 7.93, 23.94], [4.92, 4.09, 24.08], [0.82, 5.28, 24.15], [0.87, 2.43, 24.13], [6.56, 0.21, 25.46], [3.21, 9.34, 24.7], [2.98, 5.89, 25.55], [6.47, 3.66, 25.11], [2.89, 8.61, 26.16], [0.69, 4.51, 26.71], [5.72, 2.45, 26.03], [5.39, 3.14, 48.78], [3.73, 2.19, 47.33], [3.73, 4.1, 45.89], [5.39, 3.14, 42.93], [3.74, 2.18, 41.49], [3.74, 4.1, 40.04], [5.39, 3.14, 37.06], [3.74, 2.18, 35.62], [3.74, 4.1, 34.17], [5.41, 3.15, 31.12], [3.75, 2.18, 29.75], [3.71, 4.1, 28.27], [3.73, 6.01, 48.78], [2.08, 5.06, 47.33], [2.08, 6.97, 45.89], [3.74, 6.01, 42.93], [2.08, 5.05, 41.49], [2.08, 6.97, 40.04], [3.74, 6.01, 37.06], [2.08, 5.05, 35.62], [2.08, 6.97, 34.17], [3.75, 6.0, 31.25], [2.11, 5.07, 29.86], [2.06, 6.97, 28.39], [2.08, 3.14, 48.78], [0.42, 2.19, 47.33], [0.42, 4.1, 45.89], [2.08, 3.14, 42.93], [0.42, 2.18, 41.49], [0.42, 4.1, 40.04], [2.08, 3.14, 37.06], [0.42, 2.18, 35.62], [0.42, 4.1, 34.17], [2.06, 3.11, 31.18], [0.43, 2.1, 29.71], [0.45, 4.15, 28.29], [0.42, 6.01, 48.78], [5.39, 5.06, 47.33], [5.39, 6.97, 45.89], [0.42, 6.01, 42.93], [5.39, 5.05, 41.49], [5.39, 6.97, 40.04], [0.42, 6.01, 37.06], [5.39, 5.05, 35.62], [5.39, 6.97, 34.17], [0.39, 5.99, 31.21], [5.35, 5.1, 29.73], [5.37, 7.0, 28.29], [5.39, 8.89, 48.78], [3.73, 7.93, 47.33], [3.73, 9.84, 45.89], [5.39, 8.88, 42.93], [3.74, 7.92, 41.49], [3.74, 9.84, 40.04], [5.39, 8.88, 37.06], [3.74, 7.92, 35.62], [3.74, 9.84, 34.17], [5.4, 8.85, 31.29], [3.73, 7.94, 29.83], [3.77, 9.85, 28.43], [3.73, 0.27, 48.78], [2.08, 10.8, 47.33], [2.08, 1.23, 45.89], [3.74, 0.27, 42.93], [2.08, 10.8, 41.49], [2.08, 1.23, 40.04], [3.74, 0.27, 37.06], [2.08, 10.8, 35.62], [2.08, 1.23, 34.17], [3.71, 0.3, 31.25], [2.09, 10.77, 29.8], [2.08, 1.18, 28.25], [2.08, 8.89, 48.78], [0.42, 7.93, 47.33], [0.42, 9.84, 45.89], [2.08, 8.88, 42.93], [0.42, 7.92, 41.49], [0.42, 9.84, 40.04], [2.08, 8.88, 37.06], [0.42, 7.92, 35.62], [0.42, 9.84, 34.17], [2.05, 8.88, 31.24], [0.41, 7.93, 29.8], [0.41, 9.83, 28.34], [0.42, 0.27, 48.78], [5.39, 10.8, 47.33], [5.39, 1.23, 45.89], [0.42, 0.27, 42.93], [5.39, 10.8, 41.49], [5.39, 1.23, 40.04], [0.42, 0.27, 37.06], [5.39, 10.8, 35.62], [5.39, 1.23, 34.17], [0.45, 0.3, 31.25], [5.39, 10.78, 29.92], [5.36, 1.14, 28.37]], "relaxed_positions_A": [[3.55, 8.34, 7.22], [2.04, 10.37, 7.25], [0.81, 4.38, 7.29], [4.44, 2.27, 8.21], [2.49, 0.22, 8.02], [1.74, 3.24, 8.03], [4.03, 0.84, 7.64], [1.56, 1.62, 7.71], [3.43, 3.44, 7.76], [1.84, 8.67, 7.75], [0.22, 5.85, 8.0], [5.13, 8.36, 7.81], [1.5, 6.85, 7.87], [5.47, 6.7, 7.63], [0.05, 8.93, 7.47], [2.11, 8.74, 9.37], [4.83, 9.12, 9.28], [2.57, 11.39, 9.59], [5.65, 2.46, 9.15], [1.71, 3.6, 9.58], [6.26, 5.26, 9.41], [0.01, 11.22, 10.41], [3.32, 9.61, 10.47], [3.45, 5.97, 10.02], [0.07, 3.87, 10.62], [4.02, 8.14, 11.59], [1.76, 9.71, 11.67], [4.24, 10.91, 11.6], [0.67, 2.36, 11.63], [5.02, 3.9, 11.56], [0.94, 5.13, 11.65], [1.63, 2.31, 12.93], [3.81, 0.25, 12.93], [4.51, 3.18, 12.93], [2.27, 0.8, 12.93], [4.81, 1.57, 12.93], [2.87, 3.38, 12.93], [4.94, 8.06, 12.93], [0.5, 5.99, 12.93], [1.19, 8.92, 12.93], [5.58, 6.54, 12.93], [1.49, 7.31, 12.93], [6.19, 9.12, 12.93], [1.71, 9.63, 14.27], [4.17, 10.93, 14.27], [4.06, 8.15, 14.27], [5.03, 3.89, 14.27], [0.86, 5.18, 14.27], [0.75, 2.41, 14.27], [0.0, 0.0, 15.38], [3.32, 9.57, 15.38], [3.32, 5.74, 15.38], [6.63, 3.83, 15.38], [4.92, 9.63, 16.48], [2.46, 10.93, 16.48], [2.57, 8.15, 16.48], [1.6, 3.89, 16.48], [5.77, 5.18, 16.48], [5.88, 2.41, 16.48], [5.0, 2.31, 17.82], [2.82, 0.25, 17.82], [2.12, 3.18, 17.82], [4.36, 0.8, 17.82], [1.82, 1.57, 17.82], [3.76, 3.38, 17.82], [1.69, 8.06, 17.82], [6.13, 5.99, 17.82], [5.44, 8.92, 17.82], [1.05, 6.54, 17.82], [5.14, 7.31, 17.82], [0.44, 9.12, 17.82], [2.57, 8.15, 19.17], [4.92, 9.63, 19.17], [2.46, 10.93, 19.17], [5.88, 2.41, 19.17], [1.6, 3.89, 19.17], [5.77, 5.18, 19.17], [0.0, 0.0, 20.27], [3.32, 9.57, 20.27], [3.32, 5.74, 20.27], [6.63, 3.83, 20.27], [3.98, 8.09, 21.3], [1.67, 9.64, 21.29], [4.17, 10.87, 21.51], [0.71, 2.36, 21.4], [5.04, 3.87, 21.36], [0.93, 5.09, 21.4], [1.64, 2.29, 22.71], [3.86, 0.28, 22.83], [4.47, 3.24, 22.73], [2.31, 0.79, 22.75], [4.81, 1.62, 22.82], [2.85, 3.38, 22.63], [4.95, 7.92, 22.56], [0.54, 5.95, 22.71], [1.08, 8.9, 22.58], [5.63, 6.46, 22.48], [1.47, 7.32, 22.63], [6.09, 9.07, 22.55], [1.54, 9.65, 23.94], [4.16, 10.99, 24.25], [4.1, 7.94, 23.94], [4.93, 4.09, 24.02], [0.83, 5.27, 24.13], [0.87, 2.4, 24.12], [6.57, 0.18, 25.59], [3.2, 9.35, 24.71], [2.96, 5.89, 25.61], [6.46, 3.64, 25.1], [2.82, 8.6, 26.14], [0.67, 4.46, 26.69], [5.65, 2.42, 25.95], [5.38, 3.14, 48.73], [3.72, 2.19, 47.28], [3.72, 4.1, 45.84], [5.38, 3.14, 42.89], [3.72, 2.18, 41.44], [3.72, 4.09, 39.99], [5.38, 3.14, 37.01], [3.72, 2.18, 35.57], [3.72, 4.09, 34.12], [5.39, 3.15, 31.11], [3.73, 2.18, 29.76], [3.71, 4.09, 28.25], [3.72, 6.01, 48.73], [2.06, 5.06, 47.28], [2.07, 6.97, 45.84], [3.72, 6.01, 42.89], [2.07, 5.05, 41.44], [2.07, 6.96, 39.99], [3.72, 6.01, 37.01], [2.07, 5.05, 35.57], [2.07, 6.96, 34.12], [3.74, 6.0, 31.23], [2.08, 5.06, 29.8], [2.04, 6.98, 28.37], [2.07, 3.14, 48.73], [0.41, 2.19, 47.28], [0.41, 4.1, 45.84], [2.07, 3.14, 42.89], [0.41, 2.18, 41.44], [0.41, 4.09, 39.99], [2.07, 3.14, 37.01], [0.41, 2.18, 35.57], [0.41, 4.09, 34.12], [2.05, 3.12, 31.16], [0.42, 2.13, 29.71], [0.45, 4.15, 28.28], [0.41, 6.01, 48.73], [5.38, 5.06, 47.28], [5.38, 6.97, 45.84], [0.41, 6.01, 42.89], [5.38, 5.05, 41.44], [5.38, 6.96, 39.99], [0.41, 6.01, 37.01], [5.38, 5.05, 35.57], [5.38, 6.96, 34.12], [0.39, 5.99, 31.19], [5.34, 5.09, 29.71], [5.36, 7.0, 28.27], [5.38, 8.88, 48.73], [3.72, 7.93, 47.28], [3.72, 9.84, 45.84], [5.38, 8.88, 42.89], [3.72, 7.92, 41.44], [3.72, 9.84, 39.99], [5.38, 8.88, 37.01], [3.72, 7.92, 35.57], [3.72, 9.84, 34.12], [5.38, 8.85, 31.27], [3.73, 7.92, 29.81], [3.77, 9.86, 28.4], [3.72, 0.27, 48.73], [2.06, 10.8, 47.28], [2.07, 1.23, 45.84], [3.72, 0.27, 42.89], [2.07, 10.79, 41.44], [2.07, 1.22, 39.99], [3.72, 0.27, 37.01], [2.07, 10.79, 35.57], [2.07, 1.22, 34.12], [3.7, 0.29, 31.25], [2.07, 10.78, 29.79], [2.06, 1.19, 28.23], [2.07, 8.88, 48.73], [0.41, 7.93, 47.28], [0.41, 9.84, 45.84], [2.07, 8.88, 42.89], [0.41, 7.92, 41.44], [0.41, 9.84, 39.99], [2.07, 8.88, 37.01], [0.41, 7.92, 35.57], [0.41, 9.84, 34.12], [2.05, 8.88, 31.23], [0.4, 7.92, 29.81], [0.4, 9.83, 28.33], [0.41, 0.27, 48.73], [5.38, 10.8, 47.28], [5.38, 1.23, 45.84], [0.41, 0.27, 42.89], [5.38, 10.79, 41.44], [5.38, 1.22, 39.99], [0.41, 0.27, 37.01], [5.38, 10.79, 35.57], [5.38, 1.22, 34.12], [0.44, 0.3, 31.24], [5.37, 10.78, 29.9], [5.35, 1.15, 28.37]], "largest_force_eV_per_A": 0.054}, "notes_on_the_results": {"warnings": ["BaTiSi₃O₉'s bare levels, and so the dipole, are those of its partly filled plane, and may be far from a real surface's. So may the line-up, where the crystals hardly bond.", "In the slab of TiS₂, the elements' potentials have shifted from the bulk's by amounts that differ by 0.32 eV, and their mean places its edges.", "The joined cell has next to no gap in r²SCAN, so the offsets depend on how the states there are filled.", "The joined cell has rearranged, moving an atom of O in BaTiSi₃O₉ by 1.7 Å, and another search could end elsewhere.", "Alone, the slab of BaTiSi₃O₉ has rearranged, moving an atom of O by 2.3 Å. Its bare levels are that slab's, and the work is measured against it."]}, "run_times": ["structure search with the learned potential PET-MAD and D3 (208 atoms): 808 s on 16 vCPUs (AMD EPYC).", "r²SCAN+rVV10 potentials and edges of a bulk crystal in our DFT code, 2 runs (3 to 28 atoms): 8 to 9 s each on 16 vCPUs (AMD EPYC, Intel Xeon).", "HSE06 band edges of a bulk crystal in our DFT code (28 atoms): 24 s on 60 vCPUs (Intel Xeon).", "HSE06 band edges of a bulk crystal in our DFT code (3 atoms): 12 s on 16 vCPUs (Intel Xeon).", "r²SCAN+rVV10 relaxation of a slab in our DFT code, 5 runs (96 to 208 atoms): 58 to 973 s each on 16 vCPUs (Intel Xeon).", "r²SCAN+rVV10 single point of a slab in our DFT code, 5 runs (96 to 208 atoms): 26 to 282 s each on 16 vCPUs (Intel Xeon)."]}